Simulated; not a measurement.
{"series": "NH₂ replaced by X (6.1 per nm², or 1 for each (1×1) cell of the unreconstructed face), on GaN(10-10), with one NH₂ on each top Ga and one H on each top N", "what_changes": "the halogen X", "about": "These values are gathered from the members' own records, and the series may have further members that aren't given here. A pair of members is compared in the methods that have both. The methods disagree on it if two put it in opposite orders, each by more than any stated margin, and it's otherwise too close to tell if one is within that margin. Signs are counted likewise. A percentage is null where the mean size is within the margin. Agreement between methods doesn't show that they're right.", "quantities": [{"quantity": "the mean energy of NH₂(surface) + HX(g) → X(surface) + NH₃(g), in eV", "methods_and_checks": ["r²SCAN+rVV10, on the lowest structures that a search on learned potentials and DFT's relaxations found. A mean or a change counts from the starting surface. RPBE, rev-vdW-DF2 and HSE06 are single points on the r²SCAN+rVV10 structures and lattice, and of those only rev-vdW-DF2 has dispersion. The cell keeps the untreated lattice, so a modified layer can be strained. Energies have no zero-point, thermal or spin–orbit terms, and none is a barrier. These values haven't been checked against measurements."], "members": [{"member": "F", "note": "The added atoms lie on the surface, and break none of its back bonds.", "r²SCAN+rVV10": -0.73, "RPBE": -0.84, "rev-vdW-DF2": -0.66, "HSE06": -0.75}, {"member": "Cl", "note": "The added atoms lie on the surface, and break none of its back bonds.", "r²SCAN+rVV10": -0.9, "RPBE": -0.84, "rev-vdW-DF2": -0.85, "HSE06": -0.89}, {"member": "Br", "note": "The added atoms lie on the surface, and break none of its back bonds.", "r²SCAN+rVV10": -0.88, "RPBE": -0.76, "rev-vdW-DF2": -0.82, "HSE06": -0.85}], "agreement": {"margin": 0.03, "all methods": {"on_each_member's_sign": {"agree": 3, "disagree": 0}, "on_each_pair's_order": {"agree": 0, "disagree": 1, "too_close_to_tell": 2}}, "RPBE against r²SCAN+rVV10": {"on_each_member's_sign": {"agree": 3, "disagree": 0}, "on_each_pair's_order": {"agree": 0, "disagree": 1, "too_close_to_tell": 2}, "mean_difference": 0.0233, "mean_absolute_difference_as_percent_of_the_mean_size": 11.6, "mean_absolute_difference_in_changes_between_members_as_percent_of_their_mean_size": 135.3}, "rev-vdW-DF2 against r²SCAN+rVV10": {"on_each_member's_sign": {"agree": 3, "disagree": 0}, "on_each_pair's_order": {"agree": 2, "disagree": 0, "too_close_to_tell": 1}, "mean_difference": 0.06, "mean_absolute_difference_as_percent_of_the_mean_size": 7.2, "mean_absolute_difference_in_changes_between_members_as_percent_of_their_mean_size": 11.8}, "HSE06 against r²SCAN+rVV10": {"on_each_member's_sign": {"agree": 3, "disagree": 0}, "on_each_pair's_order": {"agree": 2, "disagree": 0, "too_close_to_tell": 1}, "mean_difference": 0.00667, "mean_absolute_difference_as_percent_of_the_mean_size": 2.4, "mean_absolute_difference_in_changes_between_members_as_percent_of_their_mean_size": 29.4}}}, {"quantity": "the rise of the vacuum level over the slab's inside, in eV", "methods_and_checks": ["r²SCAN+rVV10, on the lowest structures that a search on learned potentials and DFT's relaxations found. A mean or a change counts from the starting surface. RPBE, rev-vdW-DF2 and HSE06 are single points on the r²SCAN+rVV10 structures and lattice, and of those only rev-vdW-DF2 has dispersion. The cell keeps the untreated lattice, so a modified layer can be strained. Energies have no zero-point, thermal or spin–orbit terms, and none is a barrier. These values haven't been checked against measurements."], "members": [{"member": "F", "r²SCAN+rVV10": 2.62, "RPBE": 2.52, "rev-vdW-DF2": 2.57, "HSE06": 2.69}, {"member": "Cl", "r²SCAN+rVV10": 2.35, "RPBE": 2.28, "rev-vdW-DF2": 2.26, "HSE06": 2.38}, {"member": "Br", "r²SCAN+rVV10": 2.16, "RPBE": 2.06, "rev-vdW-DF2": 2.04, "HSE06": 2.18}], "agreement": {"margin": 0.03, "all methods": {"on_each_member's_sign": {"agree": 3, "disagree": 0}, "on_each_pair's_order": {"agree": 3, "disagree": 0}}, "RPBE against r²SCAN+rVV10": {"on_each_member's_sign": {"agree": 3, "disagree": 0}, "on_each_pair's_order": {"agree": 3, "disagree": 0}, "mean_difference": -0.09, "mean_absolute_difference_as_percent_of_the_mean_size": 3.8, "mean_absolute_difference_in_changes_between_members_as_percent_of_their_mean_size": 6.5}, "rev-vdW-DF2 against r²SCAN+rVV10": {"on_each_member's_sign": {"agree": 3, "disagree": 0}, "on_each_pair's_order": {"agree": 3, "disagree": 0}, "mean_difference": -0.0867, "mean_absolute_difference_as_percent_of_the_mean_size": 3.6, "mean_absolute_difference_in_changes_between_members_as_percent_of_their_mean_size": 15.2}, "HSE06 against r²SCAN+rVV10": {"on_each_member's_sign": {"agree": 3, "disagree": 0}, "on_each_pair's_order": {"agree": 3, "disagree": 0}, "mean_difference": 0.04, "mean_absolute_difference_as_percent_of_the_mean_size": 1.7, "mean_absolute_difference_in_changes_between_members_as_percent_of_their_mean_size": 10.9}}}, {"quantity": "the energy to take off GaX₃(g), in eV", "methods_and_checks": ["r²SCAN+rVV10. Each value is one local removal from the lowest structure that a search found, with ligands from within 5 Å. What stays behind was only relaxed, so a value is an upper bound, and can jump by several eV between members with the atom that was within reach and how well its hole heals. All the methods share those structures, so their agreement doesn't make such a jump a trend in etching. None has been checked against a measurement. RPBE, rev-vdW-DF2 and HSE06 are single points on the r²SCAN+rVV10 structures and lattice, and of those only rev-vdW-DF2 has dispersion. The cell keeps the untreated lattice, so a modified layer can be strained. Energies have no zero-point, thermal or spin–orbit terms, and none is a barrier."], "members": [{"member": "F", "note": "Bonds cut: 3 Ga–N and 2 Ga–F. It had 1 of its 3 ligands, and took 2 from other atoms.", "r²SCAN+rVV10": 7.24, "RPBE": 5.4, "rev-vdW-DF2": 6.58, "HSE06": 6.5}, {"member": "Cl", "note": "Bonds cut: 2 Ga–Cl and 3 Ga–N. It had 1 of its 3 ligands, and took 2 from other atoms.", "r²SCAN+rVV10": 6.16, "RPBE": 3.79, "rev-vdW-DF2": 5.61, "HSE06": 5.21}, {"member": "Br", "note": "Bonds cut: 3 Ga–N and 2 Ga–Br. It had 1 of its 3 ligands, and took 2 from other atoms.", "r²SCAN+rVV10": 4.98, "RPBE": 2.37, "rev-vdW-DF2": 4.39, "HSE06": 3.95}], "agreement": {"margin": 0.03, "all methods": {"on_each_member's_sign": {"agree": 3, "disagree": 0}, "on_each_pair's_order": {"agree": 3, "disagree": 0}}, "RPBE against r²SCAN+rVV10": {"on_each_member's_sign": {"agree": 3, "disagree": 0}, "on_each_pair's_order": {"agree": 3, "disagree": 0}, "mean_difference": -2.27, "mean_absolute_difference_as_percent_of_the_mean_size": 37.1, "mean_absolute_difference_in_changes_between_members_as_percent_of_their_mean_size": 34.1}, "rev-vdW-DF2 against r²SCAN+rVV10": {"on_each_member's_sign": {"agree": 3, "disagree": 0}, "on_each_pair's_order": {"agree": 3, "disagree": 0}, "mean_difference": -0.6, "mean_absolute_difference_as_percent_of_the_mean_size": 9.8, "mean_absolute_difference_in_changes_between_members_as_percent_of_their_mean_size": 4.9}, "HSE06 against r²SCAN+rVV10": {"on_each_member's_sign": {"agree": 3, "disagree": 0}, "on_each_pair's_order": {"agree": 3, "disagree": 0}, "mean_difference": -0.907, "mean_absolute_difference_as_percent_of_the_mean_size": 14.8, "mean_absolute_difference_in_changes_between_members_as_percent_of_their_mean_size": 12.8}}}]}